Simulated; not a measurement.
{"formula": "Bi2ZnF12", "space_group": "P-1", "property": "phonon spectrum", "method": {"name": "harmonic phonons by finite displacements in r²SCAN+rVV10", "program": "The DFT code for the forces and phonopy 4.13 for the interpolation, with our own scripts for the force constants and sums", "known_error": "In our tests of r²SCAN on insulators without moments, the highest optical frequency at Γ, without any longitudinal shift, was typically 1.3% from the measured one (91 crystals) and the entropy at 298 K 1.2% (62), with nine in ten within about 6 and 4%, but one soft polar mode was 30% too low."}, "notes": ["The force constants are from frozen waves at 8 distinct wavevectors, on a superlattice that is at least 9 Å across.", "The LO–TO splitting is from Born charges and ε∞ found by perturbation theory with r²SCAN.", "The optical frequencies at Γ are without the shift of the longitudinal modes.", "The sums over the modes are given whether or not the crystal survives to each temperature, and leave out anharmonicity and thermal expansion.", "An instability between the calculated wavevectors could be missed, as could a weak one to a uniform strain.", "The Debye temperature is that of a Debye spectrum with the same mean frequency, and can lie far from the usual one, which rests on the sound waves.", "The dispersion's lines are in the reciprocal axes of the conventional cell, and run from Γ up to the wave that doubles the primitive cell. A point with * is interpolated, which is least sure for the lowest branches, and can make a real mode imaginary. At ζ = 0 the longitudinal modes have their shift for that direction. On a superlattice under 10 Å across, a low mode with * can be off by half or more, as one was in our test of HfVGe.", "Wavevectors q are in the reciprocal axes of the conventional cell.", "The vibrations are calculated without spin–orbit coupling, which can shift them with such heavy atoms.", "The remaining notes are on the crystal's structure and ground state.", "The gap of a halide in r²SCAN+rVV10 is typically 25 to 35% too narrow, by our tests."], "caution": "Some of these results are doubtful; see the notes after them.", "structure": {"cell": {"a": 4.99, "b": 5.457, "c": 8.587, "alpha": 74.2, "beta": 89.67, "gamma": 63.41}, "sites": [["Bi", "2i", 0.2636, 0.518, 0.7262], ["Zn", "1a", 0, 0, 0], ["F", "2i", 0.0074, 0.2577, 0.127], ["F", "2i", 0.0521, 0.2469, 0.4632], ["F", "2i", 0.0594, 0.2593, 0.8004], ["F", "2i", 0.4497, 0.7513, 0.0583], ["F", "2i", 0.4444, 0.7496, 0.38], ["F", "2i", 0.4662, 0.7589, 0.7134]], "relaxed_in": "r²SCAN+rVV10", "starting_structure": "a guess, made by putting other elements into another crystal's structure, and relaxing or resizing it with learned potentials"}, "values": {"has_imaginary_modes": false, "highest_frequency_cm-1": 616, "optical_frequencies_at_gamma_cm-1": [66, 68, 83, 95, 99, 108, 117, 121, 127, 138, 148, 153, 162, 165, 165, 175, 180, 182, 194, 213, 215, 229, 238, 246, 261, 275, 281, 289, 294, 313, 431, 439, 469, 479, 517, 553, 581, 581, 587, 588, 594, 599], "highest_longitudinal_frequency_at_gamma_cm-1": 616, "frequencies_at_zone_boundary_cm-1": {"q = (0, 0, 1/2)": [27, 33, 42, 53, 55, 63, 97, 105, 114, 123, 124, 138, 145, 150, 154, 156, 159, 176, 179, 180, 193, 200, 211, 217, 229, 244, 251, 254, 276, 285, 289, 298, 321, 432, 439, 469, 478, 547, 554, 581, 584, 588, 589, 599, 607], "q = (0, 1/2, 1/2)": [42, 51, 58, 68, 69, 85, 94, 103, 111, 117, 129, 133, 145, 145, 159, 165, 170, 171, 180, 187, 188, 198, 202, 223, 227, 243, 244, 254, 266, 283, 288, 305, 323, 436, 468, 472, 497, 515, 548, 580, 583, 592, 592, 600, 607], "q = (1/2, 1/2, 0)": [44, 50, 64, 66, 74, 88, 88, 102, 104, 108, 122, 132, 133, 146, 157, 158, 163, 175, 178, 183, 194, 212, 212, 217, 222, 233, 242, 252, 275, 280, 291, 307, 330, 434, 465, 475, 503, 519, 545, 581, 582, 587, 590, 598, 609], "q = (0, 1/2, 0)": [50, 53, 54, 59, 67, 82, 99, 108, 114, 115, 129, 131, 137, 148, 155, 165, 169, 176, 178, 182, 195, 197, 203, 222, 235, 241, 245, 246, 264, 287, 287, 306, 323, 435, 468, 472, 490, 523, 548, 582, 582, 590, 591, 598, 611], "q = (1/2, 0, 1/2)": [50, 51, 62, 67, 71, 79, 96, 98, 101, 115, 126, 137, 139, 143, 145, 160, 164, 168, 187, 190, 197, 204, 206, 214, 222, 239, 243, 255, 270, 289, 295, 306, 322, 439, 464, 478, 487, 521, 547, 582, 584, 587, 589, 604, 605], "q = (1/2, 0, 0)": [50, 54, 61, 66, 71, 73, 94, 106, 112, 114, 117, 122, 135, 141, 157, 161, 175, 176, 180, 189, 191, 197, 205, 213, 223, 235, 249, 263, 270, 289, 289, 307, 322, 439, 465, 477, 485, 520, 547, 583, 583, 587, 589, 605, 605], "q = (1/2, 1/2, 1/2)": [51, 55, 61, 65, 67, 85, 98, 104, 105, 114, 119, 135, 136, 145, 146, 165, 168, 173, 178, 180, 191, 204, 216, 217, 221, 230, 250, 259, 274, 279, 287, 307, 330, 434, 465, 475, 494, 526, 544, 581, 582, 586, 591, 597, 610]}, "dispersion_cm-1": {"(ζ, 0, 0)": {"ζ = 0": [0, 0, 0, 66, 68, 83, 95, 99, 109, 117, 122, 127, 145, 148, 153, 163, 165, 175, 177, 180, 193, 201, 214, 215, 230, 238, 246, 261, 275, 286, 289, 310, 316, 431, 439, 476, 497, 517, 553, 581, 584, 588, 588, 599, 614], "ζ = 1/4*": [33, 37, 54, 65, 68, 72, 98, 99, 105, 119, 124, 135, 137, 148, 151, 155, 166, 175, 179, 182, 192, 205, 209, 216, 222, 237, 252, 262, 275, 277, 291, 308, 322, 439, 445, 476, 497, 516, 552, 581, 584, 588, 590, 597, 611], "ζ = 1/2": [50, 54, 61, 66, 71, 73, 94, 106, 112, 114, 117, 122, 135, 141, 157, 161, 175, 176, 180, 189, 191, 197, 205, 213, 223, 235, 249, 263, 270, 289, 289, 307, 322, 439, 465, 477, 485, 520, 547, 583, 583, 587, 589, 605, 605]}, "(0, ζ, 0)": {"ζ = 0": [0, 0, 0, 66, 68, 83, 96, 99, 109, 117, 121, 127, 139, 148, 157, 163, 165, 175, 178, 180, 187, 212, 215, 220, 235, 238, 246, 261, 275, 283, 289, 296, 314, 431, 439, 476, 495, 523, 553, 581, 582, 588, 594, 599, 610], "ζ = 1/4*": [30, 33, 52, 66, 68, 72, 97, 104, 112, 116, 122, 129, 145, 152, 154, 159, 163, 173, 176, 185, 194, 203, 212, 219, 234, 240, 246, 254, 269, 285, 289, 302, 318, 434, 450, 473, 500, 519, 551, 582, 583, 588, 593, 598, 610], "ζ = 1/2": [50, 53, 54, 59, 67, 82, 99, 108, 114, 115, 129, 131, 137, 148, 155, 165, 169, 176, 178, 182, 195, 197, 203, 222, 235, 241, 245, 246, 264, 287, 287, 306, 323, 435, 468, 472, 490, 523, 548, 582, 582, 590, 591, 598, 611]}, "(0, 0, ζ)": {"ζ = 0": [0, 0, 0, 66, 68, 83, 98, 100, 109, 117, 127, 131, 138, 148, 157, 162, 165, 175, 179, 180, 186, 206, 215, 218, 232, 238, 246, 261, 275, 285, 289, 298, 322, 431, 439, 469, 479, 548, 553, 581, 584, 588, 589, 599, 607], "ζ = 1/4*": [17, 20, 27, 61, 62, 73, 98, 106, 110, 115, 126, 138, 143, 145, 156, 158, 165, 175, 176, 184, 188, 203, 212, 218, 230, 244, 245, 259, 276, 285, 289, 298, 321, 432, 439, 469, 479, 547, 553, 581, 584, 588, 589, 599, 607], "ζ = 1/2": [27, 33, 42, 53, 55, 63, 97, 105, 114, 123, 124, 138, 145, 150, 154, 156, 159, 176, 179, 180, 193, 200, 211, 217, 229, 244, 251, 254, 276, 285, 289, 298, 321, 432, 439, 469, 478, 547, 554, 581, 584, 588, 589, 599, 607]}}, "density_of_states": {"bin_width_cm-1": 40, "percent_of_modes": [2, 11, 10, 12, 13, 10, 9, 6, 2, 0, 2, 5, 4, 3, 11, 3]}, "mean_frequency_cm-1": 268, "mean_frequency_by_element_cm-1": {"Bi": 151, "Zn": 186, "F": 295}, "debye_temperature_of_the_mean_frequency_K": 515, "widest_gap_cm-1": 101, "branch_groups": [{"branches": 33, "range_cm-1": [0, 330], "kinetic_energy_percent": {"F": 75, "Bi": 16}}, {"branches": 6, "range_cm-1": [431, 554], "kinetic_energy_percent": {"F": 96}}, {"branches": 6, "range_cm-1": [580, 616], "kinetic_energy_percent": {"F": 91}}], "zero_point_energy_meV_per_atom": 49.9, "vibrational_free_energy_meV_per_atom": {"50 K": 49, "100 K": 46, "200 K": 32, "298 K": 8, "600 K": -104, "1000 K": -309}, "vibrational_entropy_J_per_K_mol_atoms": {"50 K": 3.0, "100 K": 8.9, "200 K": 19.2, "298 K": 27.0, "600 K": 42.9, "1000 K": 55.2}, "isochoric_heat_capacity_J_per_K_mol_atoms": {"50 K": 5.4, "100 K": 11.6, "200 K": 18.1, "298 K": 21.0, "600 K": 23.8, "1000 K": 24.5}, "isochoric_specific_heat_at_298_K_J_per_g_K": 0.443, "mean_on_site_force_constant_N_per_m": {"Bi": 626, "Zn": 167, "F": 132}, "rms_displacement_along_one_axis_at_298_K_Å": {"Bi": 0.103, "Zn": 0.111, "F": 0.137}, "rms_displacement_along_one_axis_at_0_K_Å": {"Bi": 0.034, "Zn": 0.045, "F": 0.068}, "rms_displacement_by_axis_at_298_K_Å": {"Bi": {"a": 0.102, "b": 0.099, "c": 0.108}, "Zn": {"a": 0.11, "b": 0.104, "c": 0.119}, "F": {"a": 0.135, "b": 0.136, "c": 0.141}}}, "ground_state": {"method": "r²SCAN+rVV10", "program": "dft", "energy_above_hull_meV_per_atom": 0, "magnetic_order": "none"}, "notes_on_the_results": {"notes": ["The zone's boundary is listed only where a wave doubles the cell. The softest mode there has 61% of its kinetic energy on Bi, 29% on F and 10% on Zn, and moves the atoms mostly along b. F moves furthest.", "The displacements are rough, since they rest on long waves that slide layers, chains or molecules past one another."]}, "run_times": {"this_property": ["r²SCAN+rVV10 single point, 217 runs: from 6 s (15 atoms, 96 k-points) to 26 s (30 atoms, 48 k-points) on 16 vCPUs, summing to 57 min.", "r²SCAN DFPT permittivity and Born charges with their ground state (15 atoms, 80 k-points, further k-points of its own for the field's response): 25 s on 16 vCPUs (AMD EPYC).", "phonopy, phonon spectrum and thermal properties from given force constants (15 atoms): 7 s on 4 vCPUs (AMD EPYC).", "phonopy, phonon density of states from given force constants (15 atoms): 3 s on 4 vCPUs (AMD EPYC).", "phonopy, phonon dispersion from given force constants (15 atoms): 2 s on 4 vCPUs (AMD EPYC).", "Together these used 15 vCPU-hours."]}}